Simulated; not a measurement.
{"formula": "HfCuSi", "space_group": "I4/mmm", "property": "Bader charges", "method": {"name": "r²SCAN, with Bader's analysis of the density", "program": "our DFT code", "known_error": "In our tests on over 100 crystals, our DFT code's and VASP's mean charges of an element differed by 0.01 e in the median, and by about 0.3 e at most, in perchlorates, where our DFT code's match a calculation with all the electrons."}, "notes": ["A Bader charge is not an oxidation state: in a salt it's usually smaller, and in an alloy it also counts how the atoms share the space.", "Our own script averages the atoms' charges, and gives any maximum of the density on a bond between two like atoms of a non-metal or metalloid to those atoms.", "Electrons between the atoms, as in an electride, count as an atom's unless the density has a maximum there.", "The values leave out spin–orbit coupling."], "values": {"mean_charges_e": {"Hf": 1.46, "Cu": -0.31, "Si": -1.15}, "mean_basin_volumes_Å3": {"Hf": 14.4, "Cu": 12.6, "Si": 18.3}}, "structure": {"cell": {"a": 3.706, "c": 13.211}, "sites": [["Hf", "4e", 0, 0, 0.1719], ["Cu", "4c", 0, 0.5, 0], ["Si", "4e", 0, 0, 0.3781]], "relaxed_in": "r²SCAN", "starting_structure": "a guess, made by putting other elements into another crystal's structure, and relaxing or resizing it with learned potentials"}, "ground_state": {"method": "r²SCAN", "program": "our DFT code", "energy_above_hull_meV_per_atom": 0, "magnetic_order": "none"}, "run_times": {"this_property": ["Our DFT code, r²SCAN single point with Bader charges (6 atoms, 1,125 k-points): 29 s on 4 vCPUs (Intel Xeon)."]}}